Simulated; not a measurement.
{"material": "amorphous Si₇₀Ta₂₄Sc₆ oxide", "family": "silicate, aluminate and oxynitride glasses", "design": {"Al": 0, "Mg": 0, "Sr": 0, "La": 0, "Y": 0, "Sc": 6, "Ta": 24, "Ti": 0, "nitrogen": 0}, "nominal_atomic_percent": {"Si": 22.65, "Ta": 7.77, "Sc": 1.94, "O": 67.64}, "method": "One small cell of this glass, which a learned potential quenched from the melt. r²SCAN in the DFT code relaxed the atoms without spin, in a cell whose volume the potential had set, and HSE06 was run on the result. A gap lies between a cell's highest filled and lowest empty levels at Γ, so tail and defect states count. The formation energy is from the elements' crystals and O₂ and N₂ molecules, with no correction. The quench is many orders of magnitude faster than any real melt's, and the glass has no hydrogen or pores, so a deposited film may be denser or lighter. This composition may crystallise or unmix when it is really melted.", "check_against_measurements": "None of these values has been checked against measurements.", "atoms_in_the_cell": {"O": 54, "Sc": 2, "Si": 18, "Ta": 6}, "shows_crystalline_order": false, "formation_energy_ev_per_atom": -2.975, "r2scan_gap_ev": 4.216, "hse06_gap_ev": 5.405, "relaxation": {"converged": true, "steps": 8, "energy_change_ev": -0.146, "largest_force_left_ev_per_angstrom": 0.05}, "structure_from_the_learned_potential": {"cubic_cell_side_angstrom": 10.768, "positions_angstrom": {"O": [[6.657, 8.842, 0.909], [2.496, 8.114, 7.723], [0.632, 6.841, 6.291], [2.878, 2.571, 7.974], [8.658, 8.381, 5.43], [6.739, 4.584, 3.255], [8.986, 6.9, 3.567], [9.587, 4.589, 10.692], [1.921, 8.736, 0.296], [4.152, 8.702, 9.799], [8.205, 10.399, 3.524], [3.288, 6.402, 0.115], [0.46, 5.116, 1.889], [3.165, 6.251, 6.141], [2.408, 0.653, 3.87], [1.484, 4.62, 10.267], [10.683, 3.916, 4.317], [6.788, 6.418, 5.142], [4.567, 4.036, 6.494], [4.375, 2.536, 2.92], [2.82, 0.21, 1.233], [0.931, 1.878, 5.871], [0.089, 6.87, 10.546], [2.392, 3.982, 5.022], [4.458, 4.211, 9.109], [9.087, 5.697, 5.972], [2.591, 10.705, 6.804], [8.417, 7.673, 10.105], [6.381, 0.783, 5.071], [9.366, 3.243, 2.158], [7.246, 3.413, 0.627], [8.241, 10.459, 7.461], [10.35, 0.532, 8.739], [4.834, 4.464, 1.168], [5.151, 9.838, 7.466], [9.196, 8.695, 1.682], [2.232, 8.628, 5.187], [6.017, 7.152, 2.812], [5.538, 2.015, 7.894], [0.191, 9.645, 3.844], [2.992, 2.765, 0.595], [1.118, 2.609, 2.488], [8.582, 10.292, 10.514], [4.132, 8.391, 1.631], [10.168, 8.724, 8.531], [2.331, 10.758, 9.384], [5.702, 9.847, 3.134], [9.877, 6.114, 8.342], [0.025, 10.28, 6.469], [9.326, 2.027, 10.574], [0.339, 0.128, 0.401], [6.713, 1.523, 2.516], [0.375, 4.261, 6.841], [4.505, 5.38, 4.188]], "Sc": [[6.481, 0.504, 6.993], [1.46, 1.3, 7.779]], "Si": [[2.118, 7.442, 6.287], [1.834, 10.335, 0.146], [6.71, 0.296, 3.594], [0.925, 3.461, 5.51], [5.979, 5.919, 3.836], [3.664, 4.879, 5.478], [8.19, 8.857, 0.428], [9.836, 7.358, 9.37], [8.367, 6.809, 5.08], [4.393, 3.126, 7.851], [5.633, 8.572, 2.141], [9.761, 10.08, 7.696], [0.241, 5.324, 0.263], [10.399, 5.712, 6.886], [0.017, 3.775, 2.723], [3.378, 7.988, 0.275], [9.8, 0.539, 10.31], [8.852, 3.33, 0.613]], "Ta": [[9.304, 8.88, 3.581], [1.485, 10.4, 5.14], [3.523, 9.595, 8.233], [6.023, 3.298, 2.117], [3.414, 4.489, 10.627], [2.789, 1.782, 2.279]]}}, "structure_relaxed_by_dft": {"cubic_cell_side_angstrom": 10.768, "positions_angstrom": {"O": [[6.66, 8.851, 0.924], [2.538, 8.11, 7.714], [0.625, 6.893, 6.316], [2.805, 2.567, 7.903], [8.695, 8.378, 5.428], [6.739, 4.607, 3.242], [8.963, 6.929, 3.542], [9.589, 4.577, 10.687], [1.945, 8.734, 0.274], [4.183, 8.744, 9.796], [8.162, 10.378, 3.579], [3.357, 6.419, 0.068], [0.467, 5.121, 1.876], [3.153, 6.231, 6.14], [2.443, 0.605, 3.872], [1.489, 4.666, 10.259], [10.694, 3.975, 4.33], [6.811, 6.415, 5.153], [4.573, 4.014, 6.502], [4.363, 2.517, 2.855], [2.856, 0.232, 1.183], [0.898, 1.88, 5.838], [0.055, 6.878, 10.553], [2.404, 3.961, 5.023], [4.399, 4.124, 9.109], [9.113, 5.685, 5.939], [2.62, 10.721, 6.788], [8.4, 7.68, 10.099], [6.327, 0.752, 5.113], [9.375, 3.271, 2.174], [7.258, 3.39, 0.629], [8.241, 10.44, 7.46], [10.325, 0.538, 8.748], [4.842, 4.434, 1.155], [5.153, 9.763, 7.406], [9.201, 8.711, 1.687], [2.259, 8.635, 5.187], [5.998, 7.179, 2.842], [5.447, 1.924, 7.897], [0.196, 9.676, 3.889], [2.948, 2.8, 0.615], [1.128, 2.629, 2.538], [8.571, 10.285, 10.509], [4.127, 8.412, 1.629], [10.178, 8.72, 8.537], [2.325, 0.001, 9.357], [5.667, 9.875, 3.131], [9.854, 6.12, 8.334], [0.068, 10.273, 6.519], [9.355, 2.008, 10.627], [0.351, 0.101, 0.399], [6.725, 1.565, 2.607], [0.413, 4.295, 6.836], [4.516, 5.371, 4.2]], "Sc": [[6.465, 0.456, 7.007], [1.427, 1.275, 7.759]], "Si": [[2.134, 7.443, 6.288], [1.85, 10.334, 0.112], [6.673, 0.302, 3.633], [0.929, 3.467, 5.51], [5.985, 5.938, 3.859], [3.67, 4.857, 5.479], [8.193, 8.852, 0.436], [9.816, 7.363, 9.365], [8.388, 6.813, 5.065], [4.34, 3.07, 7.821], [5.627, 8.595, 2.149], [9.755, 10.076, 7.706], [0.232, 5.333, 0.255], [10.409, 5.728, 6.877], [0.025, 3.804, 2.738], [3.406, 8.001, 0.256], [9.807, 0.524, 10.318], [8.866, 3.324, 0.632]], "Ta": [[9.297, 8.902, 3.593], [1.506, 10.398, 5.143], [3.552, 9.593, 8.212], [6.042, 3.313, 2.108], [3.405, 4.484, 10.627], [2.775, 1.774, 2.268]]}}, "run_times": ["a learned potential's quench at 7 K/ps in LAMMPS, 4 melts to a run, 4 runs (399 to 402 atoms): 4,258 to 4,315 s each on 4 vCPUs (AMD EPYC).", "a learned potential's quench of 6 small cells in LAMMPS (80 atoms): 167 s on 4 vCPUs (AMD EPYC).", "r²SCAN relaxation, 6 runs (80 to 81 atoms): 61 to 147 s each on 16 vCPUs (AMD EPYC, Intel Xeon).", "r²SCAN single point, 6 runs (80 to 81 atoms): 7 to 14 s each on 16 vCPUs (AMD EPYC, Intel Xeon).", "HSE06 single point, 6 runs (80 to 81 atoms): 20 to 25 s each on 16 vCPUs (AMD EPYC, Intel Xeon)."]}